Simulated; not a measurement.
{"material": "C2/m As₂Te₃(001) on I4₁/amd GdVO₄(100)", "family": "junctions of semiconductors and insulators", "design": {"substrate": "GdVO4", "film": "As2Te3", "fit": 1}, "method": "One abrupt interface between two stoichiometric slabs in vacuum, at 0 K, with the film strained to the substrate. Indices are on the axes of each space group's standard setting. Each crystal was relaxed beforehand in r²SCAN+rVV10 in VASP. The learned potential PET-MAD ranked its faces and endings, and with D3 chose the arrangement, and but for magnetic metals and some other magnets set the film's thinning and inner displacements and each slab's far face, which DFT holds as they are. r²SCAN+rVV10 in our DFT code (PAW, 480 eV, dipole correction) relaxed up to 6 Å on each side of the interface, and the same atoms of each slab alone, for up to three pairs of endings. The values are those of the pair with the highest work of separation less the cost of its two cuts, which is the potential's less what the bare slabs gain in DFT. Band edges are those of the unstrained bulk crystals in HSE06, plus any spin–orbit shift from r²SCAN in VASP, lined up by the atoms' potentials in each slab's middle, and followed to the interface along any field there.", "check_against_measurements": {"summary": "The valence offsets were compared with published measurements on 103 pairs, whatever face was measured, and the conduction offsets on 40, many of them derived from measured gaps. They were 0.91 and 0.93 eV off (root mean square). Half of the valence offsets were within 0.38 eV, but 19 missed by over 1 eV, and the worst by 3.9 eV. Sorted afterwards, those with a face that is said to be made neutral by a partly filled plane, or with a warning of a field, did no better than predicting no change, and those with a gap of over 6 eV were about 1.2 eV off. The work and the dipole are unchecked. About a fifth of the library was added after this comparison: most of its magnets, ordered alloys and semimetals, every crystal of over 24 atoms, and those with Pr, Nd or a noble gas.", "properties": {"valence offset": {"bar": "missed, with a mean error in a change of 0.92 eV, against a bar of 0.35 and 1.76 for predicting no change", "least_change_taken_as_resolved": "0.95 eV"}, "conduction offset": {"bar": "missed, with a mean error in a change of 0.70 eV, against a bar of 0.35 and 1.42 for predicting no change", "least_change_taken_as_resolved": "0.95 eV"}}}, "known_limit": "Where our DFT code holds a lanthanide's 4f shell in the core, it uses pslibrary's PAW files with an added f projector. That projector was set by agreement with VASP, so a repeat in VASP isn't wholly independent. Our DFT code often warns that a k-mesh, which is shifted off Γ, lacks the crystal's symmetry. For 107 bulk crystals with that warning, the HSE06 gaps were within 0.1 eV of VASP's. Its effect on the slabs is untested.", "warnings": ["Spin–orbit coupling may close or invert As₂Te₃'s gap, which these edges don't allow for, so they may be out by a few tenths of an eV.", "The 4f electrons of Gd are held in the core, as for a trivalent atom, by pslibrary's PAW files with an added f projector that was set by agreement with VASP.", "Nothing tests how far the two crystals would react in time, or whether this interface could be grown. Other faces, endings or oxygen contents can give very different values."], "caution": "Some of these results are doubtful; see the notes after them.", "substrate": {"formula": "GdVO4", "space_group": "I4_1/amd", "lattice_lengths_A": [7.159, 7.159, 6.317], "face": "(100)", "cells_in_the_ending": 1, "outer_planes_before_relaxing": "O₂, Gd₂V₂O₄ at 1.3 Å, O₂ at 2.6 Å", "on_the_relaxed_bare_face": "each element's outermost atom lies at a depth of 0.0 Å for O, 1.2 Å for V and 1.3 Å for Gd", "hse06_gap_eV": 4.46, "r2scan_rvv10_gap_without_spin_orbit_coupling_eV": 3.31, "spin_orbit_coupling_included": true, "bare_ionisation_energy_eV": 8.59, "bare_electron_affinity_eV": 4.13}, "film": {"formula": "As2Te3", "space_group": "C2/m", "lattice_lengths_A": [14.653, 4.022, 10.022], "face": "(001)", "cells_in_the_ending": 1, "outer_planes_before_relaxing": "As, Te at 1.0 Å, Te at 1.5 Å, As at 3.0 Å", "on_the_relaxed_bare_face": "each element's outermost atom lies at a depth of 0.0 Å for As and 0.8 Å for Te", "note": "The lattice lengths are the unstrained crystal's, and the bare levels the strained film's.", "hse06_gap_eV": 0.67, "r2scan_rvv10_gap_without_spin_orbit_coupling_eV": 0.57, "spin_orbit_coupling_included": true, "bare_ionisation_energy_eV": 4.99, "bare_electron_affinity_eV": 4.32}, "fit": "3 cells of As₂Te₃(001) on 2 of GdVO₄(100), with [130] along [01-1], in 90.4 Å² and 234 atoms; the film is strained by +4.7% and −2.3% in the plane and −2.5% along its normal", "values": {"valence_offset_eV": 3.42, "conduction_offset_eV": -0.37, "work_of_separation_J_per_m2": 0.3, "shortest_distance_across_A": 2.84, "interface_dipole_eV": -0.18, "alignment": "straddling (type I), with the lower conduction edge in As₂Te₃ and the higher valence edge in As₂Te₃"}, "standard_errors": {}, "definitions": {"valence_offset_eV": "The film's valence edge less the substrate's.", "conduction_offset_eV": "The film's conduction edge less the substrate's.", "work_of_separation_J_per_m2": "The energy to part the interface into two relaxed slabs, with the film still strained.", "shortest_distance_across_A": "The shortest distance between an atom of the substrate and one of the film.", "interface_dipole_eV": "How far joining raises the film's levels against the substrate's, from where a common vacuum level puts them."}, "search": ["the learned potential PET-MAD, with D3's dispersion, relaxed 32 placings, and has a work of separation of 0.36 J/m² for this one", "GdVO₄ ends, before relaxing and in one cell of its face, in O₂, Gd₂V₂O₄ at 1.3 Å, O₂ at 2.6 Å", "As₂Te₃ ends, before relaxing and in one cell of its face, in As, Te at 1.0 Å, Te at 1.5 Å, As at 3.0 Å", "the potential has no spin, and was given Y in place of Gd"], "other_endings": [], "bonding": "shortest distance across 2.84 Å (As–O, the film's atom first); contacts within 1.17 times their covalent radii and 0.7 Å of both atoms' shortest: As–Gd 1.1 per nm² at 3.67 Å, Te–Gd 1.1 per nm² at 3.84 Å", "structure": {"cell_A": [[6.317, 7.159, 0.0], [-6.317, 7.159, 0.0], [0.0, 0.0, 64.0]], "symbols": "O O Gd Gd V V O O O O O O O O Gd Gd V V O O O O O O O O Gd Gd V V O O O O O O O O Gd Gd V V O O O O O O O O Gd Gd V V O O O O O O O O Gd Gd V V O O O O O O O O Gd Gd V V O O O O O O O O Gd Gd V V O O O O O O O O Gd Gd V V O O O O O O O O Gd Gd V V O O O O O O O O Gd Gd V V O O O O O O O O Gd Gd V V O O O O O O As Te Te As Te Te As Te Te As As Te Te As Te Te As Te Te As As Te Te As Te Te As Te Te As As Te Te As Te Te As Te Te As As Te Te As Te Te As Te Te As As Te Te As Te Te As Te Te As As Te Te As Te Te As Te Te As As Te Te As Te Te As Te Te As As Te Te As Te Te As Te Te As", "substrate_atoms": 144, "positions_from_the_learned_potential_A": [[-1.16, 10.73, 7.02], [-0.42, 7.16, 7.02], [-4.79, 7.16, 8.34], [-3.11, 10.73, 8.34], [0.0, 3.58, 8.21], [-1.58, 7.16, 8.21], [1.14, 2.27, 8.15], [-2.72, 8.46, 8.15], [1.14, 4.88, 8.15], [3.6, 5.85, 8.15], [-0.5, 7.15, 9.58], [-1.07, 10.74, 9.58], [-4.26, 7.15, 10.51], [2.69, 3.58, 10.5], [-1.57, 10.74, 11.8], [6.31, 7.16, 11.8], [-3.15, 7.16, 11.81], [1.57, 3.58, 11.81], [4.25, 5.84, 11.82], [0.48, 4.89, 11.82], [-2.06, 8.47, 11.82], [0.49, 2.26, 11.82], [2.67, 3.58, 13.11], [2.07, 7.16, 13.11], [-1.09, 10.74, 14.06], [-0.49, 7.16, 14.06], [-4.74, 7.16, 15.37], [3.16, 3.58, 15.37], [0.0, 3.58, 15.37], [-1.58, 7.16, 15.37], [1.09, 2.26, 15.37], [-2.67, 8.47, 15.37], [1.09, 4.9, 15.37], [3.65, 5.84, 15.37], [-0.49, 7.16, 16.69], [-1.09, 10.74, 16.69], [-4.25, 7.16, 17.64], [2.67, 3.58, 17.64], [-1.58, 10.74, 18.95], [0.0, 0.0, 18.95], [-3.16, 7.16, 18.95], [1.58, 3.58, 18.95], [4.25, 5.84, 18.95], [0.49, 4.9, 18.95], [-2.07, 8.47, 18.95], [0.49, 2.26, 18.95], [2.67, 3.58, 20.27], [2.07, 7.16, 20.27], [-1.09, 10.74, 21.22], [-0.49, 7.16, 21.22], [-4.73, 7.16, 22.5], [3.15, 3.58, 22.49], [0.01, 3.58, 22.51], [-1.59, 7.16, 22.51], [1.09, 2.27, 22.51], [-2.67, 8.47, 22.51], [1.1, 4.89, 22.5], [3.65, 5.85, 22.51], [-0.47, 7.15, 23.83], [-1.12, 10.75, 23.82], [-4.22, 7.16, 24.76], [2.64, 3.59, 24.74], [-1.62, 10.74, 25.98], [-6.28, 7.15, 25.96], [-3.16, 7.14, 26.12], [1.58, 3.58, 26.1], [4.29, 5.85, 26.18], [0.45, 4.89, 26.18], [-2.05, 8.46, 26.2], [0.45, 2.27, 26.18], [2.74, 3.57, 27.31], [2.01, 7.19, 27.31], [-1.16, 3.58, 7.02], [5.9, 7.16, 7.02], [1.53, 7.16, 8.34], [-3.11, 3.58, 8.34], [0.0, 10.74, 8.21], [4.74, 7.16, 8.21], [1.14, 9.43, 8.15], [3.6, 8.46, 8.15], [1.14, 12.04, 8.15], [-2.71, 5.85, 8.15], [5.81, 7.15, 9.58], [-1.07, 3.58, 9.58], [2.05, 7.15, 10.51], [2.69, 10.74, 10.5], [-1.57, 3.58, 11.8], [-0.0, 7.16, 11.8], [3.17, 7.16, 11.81], [1.57, 10.74, 11.81], [-2.06, 5.84, 11.82], [0.48, 12.05, 11.82], [4.25, 8.47, 11.82], [0.49, 9.42, 11.82], [2.67, 10.74, 13.11], [-4.25, 7.16, 13.11], [-1.09, 3.58, 14.06], [5.83, 7.16, 14.06], [1.58, 7.16, 15.37], [-3.16, 3.58, 15.37], [0.0, 10.74, 15.37], [4.74, 7.16, 15.37], [1.09, 9.42, 15.37], [3.65, 8.47, 15.37], [1.09, 12.05, 15.37], [-2.67, 5.84, 15.37], [5.83, 7.16, 16.69], [-1.09, 3.58, 16.69], [2.07, 7.16, 17.64], [2.67, 10.74, 17.64], [-1.58, 3.58, 18.95], [0.0, 7.16, 18.95], [3.16, 7.16, 18.95], [1.58, 10.74, 18.95], [-2.07, 5.84, 18.95], [0.49, 12.05, 18.95], [4.25, 8.47, 18.95], [0.49, 9.42, 18.95], [2.67, 10.74, 20.27], [-4.25, 7.16, 20.27], [-1.09, 3.58, 21.22], [5.83, 7.16, 21.22], [1.58, 7.16, 22.49], [3.16, 10.74, 22.49], [0.0, 10.74, 22.52], [4.73, 7.16, 22.51], [1.09, 9.43, 22.52], [3.64, 8.47, 22.52], [1.09, 12.05, 22.51], [-2.67, 5.85, 22.51], [5.86, 7.15, 23.82], [-1.1, 3.58, 23.82], [2.08, 7.13, 24.75], [2.66, 10.76, 24.73], [-1.63, 3.58, 25.97], [0.04, 7.16, 25.98], [3.15, 7.15, 26.1], [1.56, 10.74, 26.06], [-2.02, 5.84, 26.18], [0.44, 12.05, 26.13], [4.29, 8.47, 26.12], [0.43, 9.43, 26.08], [2.69, 10.7, 27.3], [-4.33, 7.09, 27.33], [-4.67, 8.61, 56.98], [-0.45, 6.12, 56.21], [-0.45, 2.43, 55.56], [1.64, 6.85, 54.28], [1.65, 4.34, 53.19], [-0.46, 7.79, 52.56], [-0.47, 5.26, 51.48], [-0.46, 2.61, 50.03], [1.65, 6.12, 49.62], [1.64, 3.69, 48.6], [-0.47, 7.56, 47.38], [-0.46, 5.13, 46.38], [-0.46, 1.48, 45.94], [1.64, 5.97, 44.5], [1.64, 3.47, 43.41], [-0.46, 6.98, 42.84], [-0.47, 4.47, 41.75], [-0.46, 1.82, 40.29], [1.65, 5.33, 39.88], [1.64, 2.9, 38.86], [-0.47, 6.76, 37.64], [-0.46, 4.34, 36.65], [1.65, 7.84, 36.21], [1.64, 5.18, 34.76], [1.73, 2.65, 33.76], [-0.47, 6.11, 33.06], [-0.46, 3.62, 31.98], [-0.42, 0.81, 30.69], [1.56, 4.38, 30.18], [1.6, 1.92, 29.25], [-0.45, 8.61, 56.98], [3.76, 6.12, 56.21], [-2.56, 9.59, 55.56], [5.85, 6.85, 54.28], [-0.46, 11.5, 53.19], [3.75, 7.79, 52.56], [3.74, 5.26, 51.48], [-2.57, 9.77, 50.03], [-0.46, 13.28, 49.62], [-0.47, 10.85, 48.6], [3.74, 7.56, 47.38], [3.75, 5.13, 46.38], [-2.56, 8.63, 45.94], [-0.47, 13.13, 44.5], [-0.46, 10.62, 43.41], [3.75, 6.98, 42.84], [3.74, 4.47, 41.75], [-2.57, 8.98, 40.29], [-0.46, 12.48, 39.88], [-0.47, 10.06, 38.86], [3.74, 6.76, 37.64], [3.75, 4.34, 36.65], [-0.46, 0.68, 36.21], [-0.47, 12.34, 34.76], [-0.44, 9.81, 33.67], [3.76, 6.11, 33.08], [-2.6, 10.75, 31.96], [-2.65, 8.03, 30.64], [-0.49, 11.41, 29.87], [-0.44, 8.9, 29.28], [3.76, 8.61, 56.98], [-4.66, 6.12, 56.21], [1.65, 9.59, 55.56], [-2.58, 6.85, 54.28], [-2.57, 4.34, 53.19], [-4.67, 7.79, 52.56], [1.64, 12.42, 51.48], [1.65, 9.77, 50.03], [-2.57, 6.12, 49.62], [-2.57, 3.69, 48.6], [-4.68, 7.56, 47.38], [1.65, 12.29, 46.38], [1.65, 8.63, 45.94], [-2.57, 5.97, 44.5], [-2.57, 3.47, 43.41], [-4.67, 6.98, 42.84], [1.64, 11.63, 41.75], [1.65, 8.98, 40.29], [-2.57, 5.33, 39.88], [3.75, 10.06, 38.86], [-4.68, 6.76, 37.64], [1.65, 11.49, 36.65], [-2.56, 7.84, 36.21], [-2.57, 5.18, 34.76], [3.65, 9.81, 33.73], [-4.67, 6.13, 33.1], [1.65, 10.73, 32.0], [1.71, 8.05, 30.75], [-2.43, 4.32, 30.1], [3.81, 9.0, 29.31]], "relaxed_positions_A": [[-1.16, 10.73, 7.02], [-0.42, 7.16, 7.02], [-4.79, 7.16, 8.34], [-3.11, 10.73, 8.34], [0.0, 3.58, 8.21], [-1.58, 7.16, 8.21], [1.14, 2.27, 8.15], [-2.72, 8.46, 8.15], [1.14, 4.88, 8.15], [3.6, 5.85, 8.15], [-0.5, 7.15, 9.58], [-1.07, 10.74, 9.58], [-4.26, 7.15, 10.51], [2.69, 3.58, 10.5], [-1.57, 10.74, 11.8], [6.31, 7.16, 11.8], [-3.15, 7.16, 11.81], [1.57, 3.58, 11.81], [4.25, 5.84, 11.82], [0.48, 4.89, 11.82], [-2.06, 8.47, 11.82], [0.49, 2.26, 11.82], [2.67, 3.58, 13.11], [2.07, 7.16, 13.11], [-1.09, 10.74, 14.06], [-0.49, 7.16, 14.06], [-4.74, 7.16, 15.37], [3.16, 3.58, 15.37], [0.0, 3.58, 15.37], [-1.58, 7.16, 15.37], [1.09, 2.26, 15.37], [-2.67, 8.47, 15.37], [1.09, 4.9, 15.37], [3.65, 5.84, 15.37], [-0.49, 7.16, 16.69], [-1.09, 10.74, 16.69], [-4.25, 7.16, 17.64], [2.67, 3.58, 17.64], [-1.58, 10.74, 18.95], [0.0, 0.0, 18.95], [-3.16, 7.16, 18.95], [1.58, 3.58, 18.95], [4.25, 5.84, 18.95], [0.49, 4.9, 18.95], [-2.07, 8.47, 18.95], [0.49, 2.26, 18.95], [2.67, 3.58, 20.27], [2.07, 7.16, 20.27], [-1.09, 10.74, 21.22], [-0.49, 7.16, 21.22], [-4.73, 7.16, 22.54], [3.15, 3.58, 22.54], [-0.0, 3.58, 22.53], [-1.57, 7.16, 22.53], [1.08, 2.27, 22.52], [-2.66, 8.47, 22.52], [1.08, 4.89, 22.52], [3.65, 5.85, 22.52], [-0.48, 7.17, 23.85], [-1.11, 10.74, 23.84], [-4.24, 7.17, 24.79], [2.65, 3.58, 24.78], [-1.61, 10.74, 26.08], [-6.3, 7.15, 26.04], [-3.18, 7.14, 26.16], [1.58, 3.58, 26.13], [4.28, 5.85, 26.23], [0.45, 4.89, 26.21], [-2.07, 8.46, 26.25], [0.45, 2.27, 26.23], [2.71, 3.58, 27.36], [2.01, 7.19, 27.38], [-1.16, 3.58, 7.02], [5.9, 7.16, 7.02], [1.53, 7.16, 8.34], [-3.11, 3.58, 8.34], [0.0, 10.74, 8.21], [4.74, 7.16, 8.21], [1.14, 9.43, 8.15], [3.6, 8.46, 8.15], [1.14, 12.04, 8.15], [-2.71, 5.85, 8.15], [5.81, 7.15, 9.58], [-1.07, 3.58, 9.58], [2.05, 7.15, 10.51], [2.69, 10.74, 10.5], [-1.57, 3.58, 11.8], [-0.0, 7.16, 11.8], [3.17, 7.16, 11.81], [1.57, 10.74, 11.81], [-2.06, 5.84, 11.82], [0.48, 12.05, 11.82], [4.25, 8.47, 11.82], [0.49, 9.42, 11.82], [2.67, 10.74, 13.11], [-4.25, 7.16, 13.11], [-1.09, 3.58, 14.06], [5.83, 7.16, 14.06], [1.58, 7.16, 15.37], [-3.16, 3.58, 15.37], [0.0, 10.74, 15.37], [4.74, 7.16, 15.37], [1.09, 9.42, 15.37], [3.65, 8.47, 15.37], [1.09, 12.05, 15.37], [-2.67, 5.84, 15.37], [5.83, 7.16, 16.69], [-1.09, 3.58, 16.69], [2.07, 7.16, 17.64], [2.67, 10.74, 17.64], [-1.58, 3.58, 18.95], [0.0, 7.16, 18.95], [3.16, 7.16, 18.95], [1.58, 10.74, 18.95], [-2.07, 5.84, 18.95], [0.49, 12.05, 18.95], [4.25, 8.47, 18.95], [0.49, 9.42, 18.95], [2.67, 10.74, 20.27], [-4.25, 7.16, 20.27], [-1.09, 3.58, 21.22], [5.83, 7.16, 21.22], [1.59, 7.16, 22.54], [3.15, 10.74, 22.53], [-0.01, 10.74, 22.53], [4.74, 7.16, 22.52], [1.08, 9.43, 22.53], [3.65, 8.47, 22.53], [1.08, 12.05, 22.52], [-2.66, 5.85, 22.53], [5.84, 7.16, 23.84], [-1.09, 3.58, 23.85], [2.07, 7.12, 24.8], [2.68, 10.75, 24.76], [-1.62, 3.58, 26.06], [0.01, 7.17, 26.08], [3.14, 7.15, 26.15], [1.57, 10.74, 26.09], [-2.03, 5.85, 26.19], [0.45, 12.05, 26.11], [4.27, 8.46, 26.15], [0.44, 9.43, 26.11], [2.67, 10.72, 27.33], [-4.32, 7.07, 27.37], [-4.64, 8.59, 57.02], [-0.43, 6.11, 56.25], [-0.43, 2.41, 55.6], [1.66, 6.83, 54.32], [1.67, 4.32, 53.23], [-0.44, 7.77, 52.6], [-0.45, 5.24, 51.52], [-0.44, 2.59, 50.07], [1.67, 6.1, 49.66], [1.66, 3.68, 48.64], [-0.44, 7.54, 47.42], [-0.43, 5.11, 46.42], [-0.44, 1.46, 45.98], [1.66, 5.96, 44.54], [1.67, 3.45, 43.45], [-0.44, 6.96, 42.88], [-0.45, 4.45, 41.78], [-0.44, 1.8, 40.33], [1.67, 5.31, 39.92], [1.66, 2.89, 38.9], [-0.44, 6.75, 37.68], [-0.43, 4.32, 36.69], [1.67, 7.83, 36.25], [1.66, 5.17, 34.8], [1.78, 2.65, 33.74], [-0.45, 6.12, 33.09], [-0.42, 3.68, 31.95], [-0.41, 0.82, 30.84], [1.59, 4.39, 30.19], [1.62, 1.89, 29.38], [-0.43, 8.59, 57.02], [3.78, 6.11, 56.25], [-2.53, 9.57, 55.6], [5.87, 6.83, 54.32], [-0.44, 11.48, 53.23], [3.78, 7.77, 52.6], [3.76, 5.24, 51.52], [-2.54, 9.75, 50.07], [-0.44, 13.26, 49.66], [-0.44, 10.84, 48.64], [3.77, 7.54, 47.42], [3.78, 5.11, 46.42], [-2.54, 8.62, 45.98], [-0.45, 13.12, 44.54], [-0.44, 10.61, 43.45], [3.77, 6.96, 42.88], [3.76, 4.45, 41.78], [-2.54, 8.96, 40.33], [-0.44, 12.47, 39.92], [-0.44, 10.04, 38.9], [3.77, 6.75, 37.68], [3.78, 4.32, 36.69], [-0.44, 0.67, 36.25], [-0.45, 12.32, 34.8], [-0.4, 9.83, 33.64], [3.78, 6.11, 33.11], [-2.59, 10.78, 31.98], [-2.63, 8.01, 30.83], [-0.54, 11.33, 29.72], [-0.45, 8.81, 29.33], [3.78, 8.59, 57.02], [-4.64, 6.11, 56.25], [1.68, 9.57, 55.6], [-2.55, 6.83, 54.32], [-2.54, 4.32, 53.23], [-4.65, 7.77, 52.6], [1.66, 12.4, 51.52], [1.67, 9.75, 50.07], [-2.54, 6.1, 49.66], [-2.55, 3.68, 48.64], [-4.66, 7.54, 47.42], [1.67, 12.27, 46.42], [1.67, 8.62, 45.98], [-2.55, 5.96, 44.54], [-2.55, 3.45, 43.45], [-4.65, 6.96, 42.88], [1.66, 11.61, 41.78], [1.67, 8.96, 40.33], [-2.54, 5.31, 39.92], [3.77, 10.04, 38.9], [-4.66, 6.75, 37.68], [1.67, 11.48, 36.69], [-2.54, 7.83, 36.25], [-2.55, 5.17, 34.8], [3.64, 9.81, 33.7], [-4.65, 6.13, 33.15], [1.68, 10.75, 32.05], [1.72, 8.04, 30.88], [-2.36, 4.33, 30.06], [3.84, 8.97, 29.39]], "largest_force_eV_per_A": 0.025}, "notes_on_the_results": {"warnings": ["Alone, the slab of As₂Te₃ has states deep in its gap, as a face that isn't fully reconstructed does. Its bare levels, the dipole and the work may therefore be far from a real surface's, and so may the line-up where the crystals hardly bond."]}, "run_times": ["structure search with the learned potential PET-MAD and D3 (234 atoms): 615 s on 16 vCPUs (AMD EPYC).", "r²SCAN+rVV10 potentials and edges of a bulk crystal in our DFT code (12 atoms): 6 s on 16 vCPUs (AMD EPYC).", "HSE06 band edges of a bulk crystal in our DFT code (12 atoms): 31 s on 16 vCPUs (AMD EPYC).", "r²SCAN+rVV10 potentials and edges of a bulk crystal in our DFT code (10 atoms): 6 s on 16 vCPUs (AMD EPYC).", "HSE06 band edges of a bulk crystal in our DFT code (10 atoms): 19 s on 16 vCPUs (AMD EPYC).", "r²SCAN+rVV10 relaxation of a slab in our DFT code, 3 runs (144 to 234 atoms): 418 to 15,267 s each on 16 vCPUs (AMD EPYC, Intel Xeon).", "r²SCAN+rVV10 single point of a slab in our DFT code, 2 runs (144 to 234 atoms): 245 to 5,647 s each on 16 vCPUs (Intel Xeon).", "r²SCAN+rVV10 relaxation of a slab in our DFT code (90 atoms): 116 s on 16 vCPUs (AMD EPYC).", "r²SCAN+rVV10 single point of a slab in our DFT code (90 atoms): 113 s on 16 vCPUs (Intel Xeon)."]}